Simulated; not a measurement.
{"material": "Pnnm Zr₂Se(010) on P-4m2 InGaSb₂(100) [zincblende (110)]", "family": "metals on semiconductors and insulators", "design": {"substrate": "InGaSb2", "film": "Zr2Se", "fit": 1}, "method": "One abrupt interface between two stoichiometric slabs in vacuum, at 0 K, with the film strained to the substrate. Indices are on the axes of each space group's standard setting. Each crystal was relaxed beforehand in r²SCAN+rVV10 in VASP. The learned potential PET-MAD ranked its faces and endings, and with D3 chose the arrangement, and but for magnetic metals and some other magnets set the film's thinning and inner displacements and each slab's far face, which DFT holds as they are. r²SCAN+rVV10 in our DFT code (PAW, 480 eV, dipole correction) relaxed up to 6 Å on each side of the interface, and the same atoms of each slab alone, for up to three pairs of endings. The values are those of the pair with the highest work of separation less the cost of its two cuts, which is the potential's less what the bare slabs gain in DFT. Band edges are those of the unstrained bulk crystals in HSE06, plus any spin–orbit shift from r²SCAN in VASP, lined up by the atoms' potentials in each slab's middle, and followed to the interface along any field there.", "check_against_measurements": {"summary": "The barriers were compared with published measurements on 249 pairs, whatever face was measured and with a pair's two barriers related by its measured gap, and were 0.45 eV off for electrons and 0.53 for holes (root mean square), with the largest misses on wide gaps. Their differences between two substrates under one metal beat predicting none, though for electrons only narrowly without the gaps of over 5 eV, but those between two metals on one substrate didn't: they were 0.44 eV off against 0.38, though 70% of those measured at 0.2 eV or more had the right sign. The works were compared with those of 62 pairs, mostly from liquid drops on ceramics or glass and then raised by 28% (the median by which the solid metals' calculated surface energies exceed their liquids' measured surface tensions), and were 0.76 J/m² too high on average, most of all on nitrides, SiC and diamond, and their differences were worse than predicting none (1.04 against 0.54 J/m²). The dipole is unchecked. Where two metals' barriers were calculated to differ by 0.65 eV or more, the measured difference was typically a third of that, so a ranking of metals is the calculation's, and may not hold in real contacts. The 25 electron barriers that were calculated at 0.6 eV or less, with 1.5 eV or more for holes, were 0.5 eV too low on average. About a fifth of the library was added after this comparison: most of its magnets, ordered alloys and semimetals, every crystal of over 24 atoms, and those with Pr, Nd or a noble gas. Eleven electron barriers with those metals, seven of them Cr's, were then 0.77 eV off, or 0.43 without Cr on BN, which was 2.2 eV too low. Three more were stopped unfinished.", "properties": {"electron barrier": {"bar": "missed, with an error in a change of substrate of 0.63 eV, against a bar of 0.40 and 1.31 for predicting no change", "least_change_taken_as_resolved": "0.65 eV"}, "hole barrier": {"bar": "missed, with an error in a change of substrate of 0.80 eV, against a bar of 0.40 and 1.71 for predicting no change", "least_change_taken_as_resolved": "0.8 eV"}}, "failed": {"a barrier's change between two metals on one substrate": "an error of 0.44 eV, against a bar of 0.40 and 0.38 for predicting no change", "work of separation": "an error in a change of 1.04 J/m², against a bar of 0.45 and 0.54 for predicting no change"}}, "known_limit": "Against measurements of liquid metals on crystals with a gap, this method's works of separation did worse than predicting no change. They are those of ideal, clean faces, and can be many times the measured ones, above all on diamond, SiC and nitrides.", "warnings": ["Under this face, InGaSb₂'s ordered cell has planes with unlike shares of In and Ga, where a random alloy's are alike. So its bare levels and the values belong to this ordering and ending, and needn't be the alloy's.", "InGaSb₂ is a small ordered cell, which stands for a crystal whose mixed atoms are usually disordered. Its gap and band edges may differ from a random one's by a few tenths of an eV.", "Only those faces of Zr₂Se that have small cells were tried, so it may have one of lower energy.", "Nothing tests how far the two crystals would react in time, or whether this interface could be grown. Other faces, endings or oxygen contents can give very different values."], "caution": "Some of these results are doubtful; see the notes after them.", "substrate": {"formula": "InGaSb2", "space_group": "P-4m2", "lattice_lengths_A": [4.445, 4.445, 6.388], "face": "(100)", "cells_in_the_ending": 1, "outer_planes_before_relaxing": "GaSb, InSb at 2.2 Å", "on_the_relaxed_bare_face": "each element's outermost atom lies at a depth of 0.0 Å for Sb, 0.9 Å for Ga and 2.4 Å for In", "hse06_gap_eV": 0.11, "r2scan_rvv10_gap_without_spin_orbit_coupling_eV": 0.06, "spin_orbit_coupling_included": true, "bare_ionisation_energy_eV": 4.58, "bare_electron_affinity_eV": 4.47}, "film": {"formula": "Zr2Se", "space_group": "Pnnm", "lattice_lengths_A": [12.661, 15.819, 3.618], "face": "(010)", "cells_in_the_ending": 1, "outer_planes_before_relaxing": "ZrSe, Zr₂ at 0.7 Å, ZrSe at 1.4 Å, Se at 2.3 Å", "on_the_relaxed_bare_face": "each element's outermost atom lies at a depth of 0.0 Å for Se and 0.2 Å for Zr", "note": "The lattice lengths are the unstrained crystal's, and the bare levels the strained film's.", "bare_work_function_eV": 3.67}, "fit": "3 cells of Zr₂Se(010) on 5 of InGaSb₂(100), with [001] along [02-1], in 142.0 Å² and 208 atoms; the film is strained by +2.8% and +0.5% in the plane and −1.3% along its normal", "values": {"electron_barrier_eV": 0.06, "hole_barrier_eV": 0.05, "work_of_separation_J_per_m2": 1.87, "shortest_distance_across_A": 2.73, "interface_dipole_eV": -0.86}, "standard_errors": {"electron_barrier_eV": 0.2, "hole_barrier_eV": 0.2, "interface_dipole_eV": 0.2}, "definitions": {"electron_barrier_eV": "The substrate's conduction edge less the Fermi level.", "hole_barrier_eV": "The Fermi level less the substrate's valence edge.", "work_of_separation_J_per_m2": "The energy to part the interface into two relaxed slabs, with the film still strained.", "shortest_distance_across_A": "The shortest distance between an atom of the substrate and one of the film.", "interface_dipole_eV": "How far joining raises the film's levels against the substrate's, from where a common vacuum level puts them.", "standard_errors": "Rough allowances for tied endings, a field in a slab, charge in r²SCAN's bands or a semimetal's gap on the k-mesh. They aren't statistical, and leave out the method's own error."}, "search": ["the learned potential PET-MAD, with D3's dispersion, relaxed 96 placings of 6 pairs of endings, and has a work of separation of 1.84 J/m² for this one", "InGaSb₂ ends, before relaxing and in one cell of its face, in GaSb, InSb at 2.2 Å", "Zr₂Se ends, before relaxing and in one cell of its face, in ZrSe, Zr₂ at 0.7 Å, ZrSe at 1.4 Å, Se at 2.3 Å", "InGaSb₂'s indices are on its ordered cell's axes, and its (100) is the (110) face of its parent zincblende"], "other_endings": ["in the same DFT with InGaSb₂ ending in InSb, GaSb at 2.2 Å, which ranks 0.17 J/m² behind: electron barrier 0.11 eV, hole barrier 0.01 eV, dipole −0.76 eV and work of separation 1.70 J/m², with a bare ionisation energy of 4.44 eV for InGaSb₂ and Zr–Sb nearest across (its joined cell's furthest atom, of Sb, moved 1.55 Å; less sure, for charge in r²SCAN's own bands and a rearranged joined cell)", "in the same DFT with Zr₂Se ending in Se, Zr at 0.6 Å, Zr₂Se at 1.1 Å, Zr at 2.0 Å, which ranks 0.58 J/m² behind: electron barrier 0.03 eV, hole barrier 0.09 eV, dipole −0.70 eV and work of separation 1.29 J/m², with a bare work function of 3.80 eV for Zr₂Se and Se–Ga nearest across (its joined cell's furthest atom, of Ga, moved 2.07 Å; less sure, for charge in r²SCAN's own bands and a rearranged joined cell)"], "bonding": "shortest distance across 2.73 Å (Zr–Ga, the film's atom first); contacts within 1.17 times their covalent radii and 0.7 Å of both atoms' shortest: Zr–Ga 8.5 per nm² at 2.73–3.38 Å, Zr–Sb 11.3 per nm² at 2.79–3.23 Å", "structure": {"cell_A": [[-8.889, 6.388, 0.0], [-4.445, -12.776, 0.0], [0.0, 0.0, 50.4]], "symbols": "In Sb Ga Sb In Sb Ga Sb In Sb Ga Sb In Sb Ga Sb In Sb Ga Sb In Sb Ga Sb In Sb Ga Sb In Sb Ga Sb In Sb Ga Sb In Sb Ga Sb In Sb Ga Sb In Sb Ga Sb In Sb Ga Sb In Sb Ga Sb In Sb Ga Sb In Sb Ga Sb In Sb Ga Sb In Sb Ga Sb In Sb Ga Sb In Sb Ga Sb In Sb Ga Sb In Sb Ga Sb In Sb Ga Sb In Sb Ga Sb In Sb Ga Sb Se Zr Zr Se Zr Zr Zr Zr Se Zr Zr Se Zr Se Zr Zr Se Zr Se Zr Zr Se Zr Zr Zr Zr Se Zr Zr Se Zr Se Zr Zr Se Zr Se Zr Zr Se Zr Zr Zr Zr Se Zr Zr Se Zr Se Zr Zr Se Zr Se Zr Zr Se Zr Zr Zr Zr Se Zr Zr Se Zr Se Zr Zr Se Zr Se Zr Zr Se Zr Zr Zr Zr Se Zr Zr Se Zr Se Zr Zr Se Zr Se Zr Zr Se Zr Zr Zr Zr Se Zr Zr Se Zr Se Zr Zr Se Zr", "substrate_atoms": 100, "positions_from_the_learned_potential_A": [[-8.9, -6.84, 7.62], [-6.67, -1.93, 6.87], [-6.66, -3.14, 9.25], [-8.89, -4.64, 9.31], [-8.89, -6.39, 11.53], [-6.67, -1.71, 11.53], [-6.67, -3.19, 13.75], [-8.89, -4.68, 13.75], [-8.89, -6.39, 15.97], [-6.67, -1.71, 15.97], [-6.67, -3.19, 18.2], [-8.89, -4.68, 18.2], [-8.89, -6.39, 20.42], [-6.67, -1.71, 20.42], [-6.63, -3.12, 22.64], [-8.85, -4.55, 22.53], [-8.76, -6.35, 24.62], [-6.79, -1.75, 24.9], [-6.61, -3.67, 26.76], [-9.19, -4.62, 26.98], [-8.9, -0.45, 7.62], [-6.67, 4.46, 6.87], [-6.66, 3.25, 9.25], [-8.89, 1.75, 9.31], [-8.89, -0.0, 11.53], [-6.67, 4.68, 11.53], [-6.67, 3.19, 13.75], [-8.89, 1.71, 13.75], [-8.89, -0.0, 15.97], [-6.67, 4.68, 15.97], [-6.67, 3.19, 18.2], [-8.89, 1.71, 18.2], [-8.89, -0.0, 20.42], [-6.67, 4.68, 20.42], [-6.72, 3.13, 22.58], [-8.86, 1.58, 22.81], [-8.73, 0.47, 25.6], [-11.02, -7.98, 24.68], [-10.03, -8.61, 27.04], [-8.15, 3.26, 27.69], [-4.45, -6.84, 7.62], [-2.23, -1.93, 6.87], [-2.22, -3.14, 9.25], [-4.44, -4.64, 9.31], [-4.44, -6.39, 11.53], [-2.22, -1.71, 11.53], [-2.22, -3.19, 13.75], [-4.44, -4.68, 13.75], [-4.44, -6.39, 15.97], [-2.22, -1.71, 15.97], [-2.22, -3.19, 18.2], [-4.44, -4.68, 18.2], [-4.44, -6.39, 20.42], [-2.22, -1.71, 20.42], [-2.16, -3.3, 22.65], [-4.47, -4.69, 22.7], [-4.56, -6.74, 24.63], [-2.22, -1.74, 24.96], [-1.77, -1.55, 27.62], [-5.76, -6.24, 27.18], [-4.45, -0.45, 7.62], [-6.67, -8.32, 6.87], [-6.66, -9.53, 9.25], [-4.44, 1.75, 9.31], [-4.44, -0.0, 11.53], [-6.67, -8.1, 11.53], [-6.67, -9.58, 13.75], [-4.44, 1.71, 13.75], [-4.44, -0.0, 15.97], [-6.67, -8.1, 15.97], [-6.67, -9.58, 18.2], [-4.44, 1.71, 18.2], [-4.44, -0.0, 20.42], [-6.67, -8.1, 20.42], [-6.75, -9.79, 22.42], [-4.53, 1.61, 22.68], [-4.51, -0.13, 24.92], [-6.83, -8.4, 24.59], [-7.38, -9.29, 27.09], [-4.79, 1.3, 27.43], [-8.9, 5.94, 7.62], [-11.12, -1.93, 6.87], [-11.11, -3.14, 9.25], [-4.44, -11.02, 9.31], [0.0, 0.0, 11.53], [-11.11, -1.71, 11.53], [-11.11, -3.19, 13.75], [-4.44, -11.07, 13.75], [0.0, 0.0, 15.97], [-11.11, -1.71, 15.97], [-11.11, -3.19, 18.2], [-4.44, -11.07, 18.2], [0.0, 0.0, 20.42], [-11.11, -1.71, 20.42], [-11.09, -3.11, 22.68], [-4.41, -11.03, 22.62], [-0.03, -0.02, 24.76], [-10.92, -1.49, 24.83], [-11.42, -2.63, 27.12], [-4.66, -11.7, 27.34], [-2.07, -1.07, 43.53], [-7.98, -9.57, 42.68], [-6.5, -4.27, 42.42], [-6.24, -7.07, 42.51], [-3.48, -3.13, 42.39], [-3.33, 0.3, 41.52], [-8.46, -7.06, 40.86], [-5.33, -5.74, 40.03], [-2.62, -1.85, 39.9], [-5.29, -2.49, 40.02], [-0.92, 0.57, 39.51], [-6.73, -7.79, 38.83], [-3.64, -0.12, 38.04], [-6.44, -4.16, 37.97], [-3.79, -3.57, 37.38], [-8.98, -7.83, 37.27], [-1.25, 0.11, 36.67], [-5.86, -6.52, 36.6], [-4.49, -1.4, 35.78], [-6.1, -3.67, 35.13], [-7.48, -8.87, 34.66], [-7.77, -6.08, 34.68], [-3.08, 0.67, 34.63], [-3.27, -2.82, 33.77], [-5.52, -6.02, 33.03], [-8.68, -7.42, 32.24], [-4.02, -0.68, 32.12], [-1.37, -0.01, 32.2], [-5.7, -3.02, 31.74], [-7.32, -5.37, 30.96], [-2.91, -2.31, 30.17], [-7.57, -9.03, 30.24], [-2.59, 1.18, 29.34], [-4.95, -5.17, 29.67], [-5.32, -2.52, 28.93], [-8.22, -6.85, 28.75], [-5.03, 1.06, 43.53], [-10.94, -7.44, 42.68], [-9.46, -2.14, 42.42], [-9.2, -4.94, 42.51], [-6.45, -1.0, 42.39], [-6.29, 2.43, 41.52], [-11.42, -4.93, 40.86], [-8.29, -3.62, 40.03], [-5.58, 0.28, 39.9], [-8.25, -0.36, 40.02], [-3.89, 2.7, 39.51], [-9.69, -5.66, 38.83], [-6.6, 2.01, 38.04], [-9.4, -2.03, 37.97], [-6.76, -1.44, 37.38], [-11.95, -5.7, 37.27], [-4.21, 2.24, 36.67], [-8.82, -4.39, 36.6], [-7.46, 0.73, 35.78], [-9.07, -1.54, 35.13], [-10.45, -6.74, 34.66], [-10.73, -3.95, 34.68], [-6.05, 2.8, 34.63], [-6.25, -0.69, 33.77], [-8.47, -3.91, 33.05], [-11.6, -5.29, 32.29], [-6.92, 1.48, 32.07], [-4.25, 2.07, 32.17], [-8.6, -0.92, 31.73], [-10.22, -3.19, 31.06], [-5.85, -0.15, 30.08], [-10.56, -6.91, 30.23], [-5.84, 3.14, 29.65], [-7.98, -3.14, 29.47], [-8.3, -0.5, 28.86], [-11.19, -4.58, 29.0], [-7.99, 3.19, 43.53], [-5.02, -11.7, 42.68], [-3.53, -6.4, 42.42], [-3.27, -9.2, 42.51], [-9.41, 1.13, 42.39], [-9.25, 4.56, 41.52], [-5.5, -9.19, 40.86], [-11.25, -1.49, 40.03], [-8.55, 2.41, 39.9], [-2.33, -4.62, 40.02], [-6.85, 4.83, 39.51], [-3.76, -9.92, 38.83], [-9.56, 4.14, 38.04], [-3.47, -6.28, 37.97], [-9.72, 0.69, 37.38], [-6.02, -9.96, 37.27], [-7.18, 4.37, 36.67], [-11.79, -2.26, 36.6], [-1.53, -3.53, 35.78], [-3.14, -5.8, 35.13], [-4.52, -10.99, 34.66], [-4.8, -8.21, 34.68], [-9.01, 4.93, 34.63], [-9.19, 1.45, 33.76], [-11.44, -1.76, 33.07], [-5.74, -9.49, 32.29], [-1.0, -2.77, 32.08], [-7.24, 4.24, 32.23], [-2.67, -5.18, 31.78], [-4.3, -7.48, 31.0], [-8.84, 1.88, 30.17], [-4.59, -11.06, 30.44], [-8.79, 5.39, 29.67], [-10.87, -1.0, 29.57], [-2.39, -4.76, 28.93], [-5.18, -8.94, 28.83]], "relaxed_positions_A": [[-8.9, -6.84, 7.62], [-6.67, -1.93, 6.87], [-6.66, -3.14, 9.25], [-8.89, -4.64, 9.31], [-8.89, -6.39, 11.53], [-6.67, -1.71, 11.53], [-6.67, -3.19, 13.75], [-8.89, -4.68, 13.75], [-8.89, -6.39, 15.97], [-6.67, -1.71, 15.97], [-6.67, -3.19, 18.2], [-8.89, -4.68, 18.2], [-8.89, -6.39, 20.42], [-6.67, -1.71, 20.42], [-6.62, -3.17, 22.6], [-8.89, -4.5, 22.49], [-8.78, -6.38, 24.47], [-6.91, -1.47, 24.61], [-7.36, -2.76, 26.78], [-9.21, -4.83, 26.96], [-8.9, -0.45, 7.62], [-6.67, 4.46, 6.87], [-6.66, 3.25, 9.25], [-8.89, 1.75, 9.31], [-8.89, 0.0, 11.53], [-6.67, 4.68, 11.53], [-6.67, 3.19, 13.75], [-8.89, 1.71, 13.75], [-8.89, 0.0, 15.97], [-6.67, 4.68, 15.97], [-6.67, 3.19, 18.2], [-8.89, 1.71, 18.2], [-8.89, 0.0, 20.42], [-6.67, 4.68, 20.42], [-6.73, 3.12, 22.58], [-8.89, 1.58, 22.8], [-8.83, 0.69, 25.67], [-11.04, -7.99, 24.69], [-9.95, -8.58, 27.06], [-8.11, 3.32, 27.71], [-4.45, -6.84, 7.62], [-2.23, -1.93, 6.87], [-2.22, -3.14, 9.25], [-4.44, -4.64, 9.31], [-4.44, -6.39, 11.53], [-2.22, -1.71, 11.53], [-2.22, -3.19, 13.75], [-4.44, -4.68, 13.75], [-4.44, -6.39, 15.97], [-2.22, -1.71, 15.97], [-2.22, -3.19, 18.2], [-4.44, -4.68, 18.2], [-4.44, -6.39, 20.42], [-2.22, -1.71, 20.42], [-2.16, -3.27, 22.64], [-4.45, -4.69, 22.71], [-4.54, -6.68, 24.72], [-2.25, -1.8, 24.99], [-1.73, -1.64, 27.66], [-5.6, -6.49, 27.37], [-4.45, -0.45, 7.62], [-6.67, -8.32, 6.87], [-6.66, -9.53, 9.25], [-4.44, 1.75, 9.31], [-4.44, 0.0, 11.53], [-6.67, -8.1, 11.53], [-6.67, -9.58, 13.75], [-4.44, 1.71, 13.75], [-4.44, 0.0, 15.97], [-6.67, -8.1, 15.97], [-6.67, -9.58, 18.2], [-4.44, 1.71, 18.2], [-4.44, 0.0, 20.42], [-6.67, -8.1, 20.42], [-6.76, -9.77, 22.44], [-4.53, 1.61, 22.69], [-4.48, -0.1, 24.95], [-6.8, -8.36, 24.62], [-7.32, -9.33, 27.11], [-4.8, 1.26, 27.47], [-8.9, 5.94, 7.62], [-11.12, -1.93, 6.87], [-11.11, -3.14, 9.25], [-4.44, -11.02, 9.31], [0.0, 0.0, 11.53], [-11.11, -1.71, 11.53], [-11.11, -3.19, 13.75], [-4.44, -11.07, 13.75], [0.0, 0.0, 15.97], [-11.11, -1.71, 15.97], [-11.11, -3.19, 18.2], [-4.44, -11.07, 18.2], [0.0, 0.0, 20.42], [-11.11, -1.71, 20.42], [-11.15, -3.08, 22.71], [-4.43, -11.05, 22.63], [-0.07, -0.02, 24.8], [-10.91, -1.48, 24.88], [-11.44, -2.63, 27.18], [-4.62, -11.7, 27.4], [-2.04, -1.09, 43.59], [-7.95, -9.59, 42.74], [-6.47, -4.29, 42.48], [-6.21, -7.09, 42.57], [-3.45, -3.15, 42.44], [-3.3, 0.28, 41.58], [-8.43, -7.08, 40.92], [-5.3, -5.77, 40.09], [-2.59, -1.87, 39.96], [-5.26, -2.51, 40.07], [-0.89, 0.55, 39.57], [-6.7, -7.81, 38.89], [-3.61, -0.14, 38.1], [-6.41, -4.18, 38.03], [-3.76, -3.59, 37.44], [-8.95, -7.85, 37.33], [-1.22, 0.09, 36.73], [-5.83, -6.54, 36.66], [-4.46, -1.42, 35.84], [-6.07, -3.69, 35.19], [-7.45, -8.89, 34.72], [-7.73, -6.1, 34.74], [-3.05, 0.65, 34.69], [-3.23, -2.83, 33.83], [-5.51, -6.07, 33.1], [-8.65, -7.43, 32.29], [-4.01, -0.72, 32.19], [-1.36, -0.02, 32.23], [-5.67, -3.02, 31.78], [-7.27, -5.36, 31.02], [-2.86, -2.28, 30.23], [-7.53, -9.03, 30.3], [-2.58, 1.16, 29.36], [-4.87, -5.16, 29.71], [-5.29, -2.58, 28.95], [-8.18, -6.82, 28.85], [-5.0, 1.04, 43.59], [-10.91, -7.46, 42.74], [-9.43, -2.16, 42.48], [-9.17, -4.96, 42.57], [-6.42, -1.02, 42.44], [-6.26, 2.41, 41.58], [-11.39, -4.96, 40.92], [-8.26, -3.64, 40.09], [-5.55, 0.26, 39.96], [-8.22, -0.38, 40.07], [-3.86, 2.68, 39.57], [-9.66, -5.68, 38.89], [-6.57, 1.99, 38.1], [-9.37, -2.05, 38.03], [-6.73, -1.46, 37.44], [-11.92, -5.72, 37.33], [-4.18, 2.22, 36.73], [-8.79, -4.41, 36.66], [-7.43, 0.71, 35.84], [-9.04, -1.56, 35.19], [-10.42, -6.76, 34.72], [-10.7, -3.97, 34.74], [-6.02, 2.78, 34.69], [-6.22, -0.7, 33.82], [-8.45, -3.95, 33.1], [-11.58, -5.3, 32.34], [-6.89, 1.44, 32.15], [-4.21, 2.02, 32.18], [-8.57, -0.94, 31.77], [-10.18, -3.21, 31.09], [-5.78, -0.12, 30.12], [-10.52, -6.91, 30.31], [-5.81, 3.15, 29.64], [-7.96, -3.16, 29.43], [-8.25, -0.47, 28.94], [-11.16, -4.61, 29.04], [-7.96, 3.17, 43.59], [-4.99, -11.72, 42.74], [-3.5, -6.42, 42.48], [-3.24, -9.22, 42.57], [-9.38, 1.11, 42.44], [-9.22, 4.54, 41.58], [-5.47, -9.21, 40.92], [-11.22, -1.51, 40.09], [-8.52, 2.38, 39.96], [-2.3, -4.64, 40.07], [-6.82, 4.81, 39.57], [-3.73, -9.94, 38.89], [-9.53, 4.12, 38.1], [-3.44, -6.31, 38.03], [-9.69, 0.66, 37.44], [-5.99, -9.98, 37.33], [-7.15, 4.35, 36.73], [-11.76, -2.28, 36.66], [-1.5, -3.55, 35.84], [-3.11, -5.82, 35.19], [-4.49, -11.02, 34.72], [-4.77, -8.23, 34.74], [-8.98, 4.91, 34.69], [-9.14, 1.45, 33.81], [-11.42, -1.81, 33.11], [-5.7, -9.5, 32.34], [-0.98, -2.78, 32.15], [-7.2, 4.21, 32.26], [-2.61, -5.18, 31.8], [-4.27, -7.48, 31.08], [-8.78, 1.94, 30.24], [-4.55, -11.07, 30.5], [-8.77, 5.38, 29.73], [-10.84, -0.97, 29.59], [-2.31, -4.71, 28.97], [-5.16, -8.95, 28.91]], "largest_force_eV_per_A": 0.05}, "notes_on_the_results": {"warnings": ["r²SCAN inverts InGaSb₂'s bands, at least with spin–orbit coupling, so its shifts are those of its p and s levels at Γ, which were told apart once beforehand. Its edges are less sure for that.", "The Fermi level has reached r²SCAN's own conduction band, whose carriers hold it back, so the barriers are less sure. The edges are read just behind the relaxed atoms.", "The joined cell has rearranged, moving an atom of Sb in InGaSb₂ by 2.2 Å, and another search could end elsewhere."]}, "run_times": ["structure search with the learned potential PET-MAD and D3 (208 atoms): 715 s on 16 vCPUs (AMD EPYC).", "r²SCAN+rVV10 potentials and edges of a bulk crystal in our DFT code (4 atoms): 4 s on 16 vCPUs (AMD EPYC).", "HSE06 band edges of a bulk crystal in our DFT code (4 atoms): 6 s on 16 vCPUs (AMD EPYC).", "r²SCAN+rVV10 relaxation of a slab in our DFT code, 7 runs (100 to 208 atoms): 180 to 1,565 s each on 16 vCPUs (AMD EPYC, Intel Xeon).", "r²SCAN+rVV10 single point of a slab in our DFT code, 3 runs (208 atoms): 391 to 491 s each on 60 vCPUs (Intel Xeon).", "r²SCAN+rVV10 single point of a slab in our DFT code, 4 runs (100 to 108 atoms): 153 to 213 s each on 16 vCPUs (AMD EPYC, Intel Xeon)."]}